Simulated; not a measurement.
{"material": "Pnnm Pd₂B(101) on Fdd2 TiP₂S₆(100)", "family": "metals on semiconductors and insulators", "design": {"substrate": "TiP2S6", "film": "Pd2B", "fit": 1}, "method": "One abrupt interface between two stoichiometric slabs in vacuum, at 0 K, with the film strained to the substrate. Indices are on the axes of each space group's standard setting. Each crystal was relaxed beforehand in r²SCAN+rVV10 in VASP. The learned potential PET-MAD ranked its faces and endings, and with D3 chose the arrangement, and but for magnetic metals and some other magnets set the film's thinning and inner displacements and each slab's far face, which DFT holds as they are. r²SCAN+rVV10 in our DFT code (PAW, 480 eV, dipole correction) relaxed up to 6 Å on each side of the interface, and the same atoms of each slab alone, for up to three pairs of endings. The values are those of the pair with the highest work of separation less the cost of its two cuts, which is the potential's less what the bare slabs gain in DFT. Band edges are those of the unstrained bulk crystals in HSE06, plus any spin–orbit shift from r²SCAN in VASP, lined up by the atoms' potentials in each slab's middle, and followed to the interface along any field there.", "check_against_measurements": {"summary": "The barriers were compared with published measurements on 249 pairs, whatever face was measured and with a pair's two barriers related by its measured gap, and were 0.45 eV off for electrons and 0.53 for holes (root mean square), with the largest misses on wide gaps. Their differences between two substrates under one metal beat predicting none, though for electrons only narrowly without the gaps of over 5 eV, but those between two metals on one substrate didn't: they were 0.44 eV off against 0.38, though 70% of those measured at 0.2 eV or more had the right sign. The works were compared with those of 62 pairs, mostly from liquid drops on ceramics or glass and then raised by 28% (the median by which the solid metals' calculated surface energies exceed their liquids' measured surface tensions), and were 0.76 J/m² too high on average, most of all on nitrides, SiC and diamond, and their differences were worse than predicting none (1.04 against 0.54 J/m²). The dipole is unchecked. Where two metals' barriers were calculated to differ by 0.65 eV or more, the measured difference was typically a third of that, so a ranking of metals is the calculation's, and may not hold in real contacts. The 25 electron barriers that were calculated at 0.6 eV or less, with 1.5 eV or more for holes, were 0.5 eV too low on average. About a fifth of the library was added after this comparison: most of its magnets, ordered alloys and semimetals, every crystal of over 24 atoms, and those with Pr, Nd or a noble gas. Eleven electron barriers with those metals, seven of them Cr's, were then 0.77 eV off, or 0.43 without Cr on BN, which was 2.2 eV too low. Three more were stopped unfinished.", "properties": {"electron barrier": {"bar": "missed, with an error in a change of substrate of 0.63 eV, against a bar of 0.40 and 1.31 for predicting no change", "least_change_taken_as_resolved": "0.65 eV"}, "hole barrier": {"bar": "missed, with an error in a change of substrate of 0.80 eV, against a bar of 0.40 and 1.71 for predicting no change", "least_change_taken_as_resolved": "0.8 eV"}}, "failed": {"a barrier's change between two metals on one substrate": "an error of 0.44 eV, against a bar of 0.40 and 0.38 for predicting no change", "work of separation": "an error in a change of 1.04 J/m², against a bar of 0.45 and 0.54 for predicting no change"}}, "known_limit": "Against measurements of liquid metals on crystals with a gap, this method's works of separation did worse than predicting no change. They are those of ideal, clean faces, and can be many times the measured ones, above all on diamond, SiC and nitrides. Our DFT code often warns that a k-mesh, which is shifted off Γ, lacks the crystal's symmetry. For 107 bulk crystals with that warning, the HSE06 gaps were within 0.1 eV of VASP's. Its effect on the slabs is untested.", "warnings": ["Nothing tests how far the two crystals would react in time, or whether this interface could be grown. Other faces, endings or oxygen contents can give very different values."], "caution": "Some of these results are doubtful; see the notes after them.", "substrate": {"formula": "TiP2S6", "space_group": "Fdd2", "lattice_lengths_A": [7.633, 11.07, 21.064], "face": "(100)", "cells_in_the_ending": 1, "outer_planes_before_relaxing": "S₂, P at 1.2 Å, TiS₄ at 2.0 Å, P₂ at 3.0 Å (the cut goes through a plane of TiS₆, and leaves it partly filled, with S₂)", "on_the_relaxed_bare_face": "each element's outermost atom lies at a depth of 0.0 Å for S, 1.1 Å for P and 2.2 Å for Ti", "hse06_gap_eV": 2.33, "r2scan_rvv10_gap_without_spin_orbit_coupling_eV": 1.57, "spin_orbit_coupling_included": false, "bare_ionisation_energy_eV": 7.03, "bare_electron_affinity_eV": 4.71}, "film": {"formula": "Pd2B", "space_group": "Pnnm", "lattice_lengths_A": [4.702, 5.133, 3.137], "face": "(101)", "cells_in_the_ending": 1, "outer_planes_before_relaxing": "Pd₂, B₂ at 0.7 Å, Pd₂ at 1.3 Å, Pd₂ at 2.6 Å", "on_the_relaxed_bare_face": "each element's outermost atom lies at a depth of 0.0 Å for Pd and 0.4 Å for B", "note": "The lattice lengths are the unstrained crystal's, and the bare levels the strained film's.", "bare_work_function_eV": 5.14}, "fit": "4 cells of Pd₂B(101) on 1 of TiP₂S₆(100), with [10-1] along [010], in 116.6 Å² and 210 atoms; the film is strained by +2.6% and −2.1% in the plane and −0.3% along its normal", "values": {"electron_barrier_eV": 0.71, "hole_barrier_eV": 1.61, "work_of_separation_J_per_m2": 0.8, "shortest_distance_across_A": 1.79, "interface_dipole_eV": -0.27}, "standard_errors": {}, "definitions": {"electron_barrier_eV": "The substrate's conduction edge less the Fermi level.", "hole_barrier_eV": "The Fermi level less the substrate's valence edge.", "work_of_separation_J_per_m2": "The energy to part the interface into two relaxed slabs, with the film still strained.", "shortest_distance_across_A": "The shortest distance between an atom of the substrate and one of the film.", "interface_dipole_eV": "How far joining raises the film's levels against the substrate's, from where a common vacuum level puts them."}, "search": ["the learned potential PET-MAD, with D3's dispersion, relaxed 32 placings, and has a work of separation of 0.81 J/m² for this one", "TiP₂S₆ ends, before relaxing and in one cell of its face, in S₂, P at 1.2 Å, TiS₄ at 2.0 Å, P₂ at 3.0 Å (the cut goes through a plane of TiS₆, and leaves it partly filled, with S₂)", "Pd₂B ends, before relaxing and in one cell of its face, in Pd₂, B₂ at 0.7 Å, Pd₂ at 1.3 Å, Pd₂ at 2.6 Å"], "other_endings": [], "bonding": "shortest distance across 1.79 Å (B–S, the film's atom first); contacts within 1.17 times their covalent radii and 0.7 Å of both atoms' shortest: B–S 1.7 per nm² at 1.79–1.88 Å, Pd–P 1.7 per nm² at 2.27–2.73 Å, Pd–S 6.0 per nm² at 2.38–2.66 Å", "structure": {"cell_A": [[11.07, 0.0, 0.0], [-5.535, 10.532, 0.0], [0.0, 0.0, 46.08]], "symbols": "S S P S S Ti S S P P S S S Ti S S S P P S S S Ti S S S P P S S S Ti S S S P P S S S Ti S S S P P S S S Ti S S S P P S S S Ti S S S P P S S S Ti S S S P P S S S Ti S S S P P S S Ti S S P S S Pd Pd B B Pd Pd Pd Pd B B Pd Pd Pd Pd B B Pd Pd Pd Pd B B Pd Pd Pd Pd B B Pd Pd Pd Pd B B Pd Pd Pd Pd B B Pd Pd Pd Pd B B Pd Pd Pd Pd B B Pd Pd Pd Pd B B Pd Pd Pd Pd B B Pd Pd Pd Pd B B Pd Pd Pd Pd B B Pd Pd Pd Pd B B Pd Pd Pd Pd B B Pd Pd Pd Pd B B Pd Pd Pd Pd B B Pd Pd Pd Pd B B Pd Pd Pd Pd B B Pd Pd Pd Pd B B Pd Pd", "substrate_atoms": 90, "positions_from_the_learned_potential_A": [[7.41, 0.26, 6.66], [8.14, 3.62, 6.94], [7.43, 1.81, 7.76], [5.14, 5.65, 8.2], [5.78, 2.41, 8.81], [7.09, 4.41, 8.82], [-0.29, 1.65, 8.68], [5.67, 8.95, 8.55], [8.92, 1.78, 9.45], [5.96, 7.12, 9.31], [8.62, 3.55, 10.45], [2.42, 0.29, 10.25], [-3.23, 6.52, 9.77], [11.05, 0.0, 10.43], [2.9, 7.03, 10.65], [8.65, 0.18, 10.65], [2.54, 3.62, 10.56], [4.83, 7.13, 11.22], [2.09, 1.85, 11.46], [5.47, 8.81, 12.16], [0.33, 5.54, 12.21], [0.23, 1.64, 12.24], [2.75, 5.27, 12.34], [5.33, 1.66, 12.47], [5.2, 5.48, 12.32], [0.22, 8.88, 12.49], [3.46, 1.86, 13.2], [0.7, 7.12, 13.4], [3.02, 3.61, 14.11], [7.96, 0.27, 14.13], [2.56, 6.91, 14.16], [5.54, 0.01, 14.26], [-2.56, 6.91, 14.36], [3.11, 0.27, 14.38], [8.05, 3.61, 14.4], [-0.7, 7.12, 15.11], [7.61, 1.86, 15.31], [-0.25, 8.88, 16.02], [5.88, 5.54, 16.04], [5.75, 1.64, 16.07], [-2.77, 5.27, 16.16], [-0.21, 1.64, 16.26], [-0.34, 5.54, 16.29], [5.79, 8.88, 16.31], [9.0, 1.86, 17.02], [6.23, 7.12, 17.22], [8.56, 3.61, 17.93], [2.43, 0.27, 17.95], [-2.98, 6.91, 17.97], [0.0, 0.01, 18.07], [2.98, 6.91, 18.17], [8.64, 0.27, 18.2], [2.51, 3.61, 18.21], [4.84, 7.12, 18.92], [2.07, 1.86, 19.13], [5.28, 8.88, 19.84], [0.34, 5.54, 19.86], [0.21, 1.64, 19.88], [2.77, 5.27, 19.98], [5.32, 1.64, 20.08], [5.19, 5.54, 20.11], [0.25, 8.88, 20.12], [3.46, 1.86, 20.83], [0.72, 7.12, 21.05], [2.99, 3.61, 21.75], [7.96, 0.27, 21.8], [2.6, 6.94, 21.77], [5.52, 0.01, 21.87], [-2.45, 6.86, 22.05], [3.11, 0.27, 22.03], [8.39, 3.58, 22.09], [-0.6, 7.14, 22.83], [7.62, 1.9, 22.93], [-0.17, 8.92, 23.7], [6.03, 5.34, 23.56], [5.69, 1.83, 23.51], [-2.67, 5.25, 23.85], [-0.45, 1.17, 24.34], [-0.25, 5.6, 24.09], [5.75, 8.72, 23.49], [8.75, 1.69, 24.8], [6.18, 7.07, 24.6], [8.47, 3.54, 25.7], [-3.02, 7.08, 25.49], [4.32, 9.47, 25.26], [2.95, 7.49, 25.58], [7.81, 0.17, 25.74], [4.89, 7.31, 26.31], [5.36, 10.34, 27.22], [4.64, 3.61, 26.67], [5.33, 5.72, 39.42], [8.1, 4.63, 39.42], [6.23, 3.86, 39.06], [-2.07, 6.48, 39.06], [-3.8, 7.36, 38.38], [-1.04, 8.25, 38.38], [-1.95, 5.7, 37.03], [6.36, 4.64, 37.03], [-1.02, 3.86, 36.44], [7.28, 6.48, 36.44], [5.49, 7.32, 35.76], [-2.81, 8.29, 35.75], [7.37, 5.67, 34.49], [-0.92, 4.67, 34.49], [8.33, 3.86, 33.83], [5.56, 6.49, 33.83], [-1.78, 7.31, 33.16], [6.51, 8.31, 33.16], [5.63, 5.68, 31.87], [8.37, 4.71, 31.91], [6.54, 3.84, 31.23], [-1.69, 6.47, 31.23], [-3.5, 7.32, 30.6], [-0.78, 8.3, 30.58], [-1.67, 5.58, 29.3], [6.7, 4.66, 29.3], [4.99, 3.9, 28.39], [7.67, 6.47, 28.65], [5.74, 7.11, 28.4], [-2.57, 8.19, 27.91], [-0.2, 5.72, 39.42], [2.56, 4.63, 39.42], [0.7, 3.86, 39.06], [3.47, 6.48, 39.06], [1.73, 7.36, 38.38], [4.5, 8.25, 38.38], [3.59, 5.7, 37.03], [0.82, 4.64, 37.03], [4.51, 3.86, 36.44], [1.74, 6.48, 36.44], [-0.04, 7.32, 35.76], [2.72, 8.29, 35.75], [1.83, 5.67, 34.49], [4.61, 4.67, 34.49], [2.79, 3.86, 33.83], [0.02, 6.49, 33.83], [3.75, 7.31, 33.16], [0.97, 8.31, 33.16], [0.12, 5.67, 31.89], [2.86, 4.69, 31.9], [1.07, 3.86, 31.22], [3.84, 6.52, 31.2], [2.01, 7.34, 30.61], [4.73, 8.4, 30.61], [3.75, 5.52, 29.34], [1.06, 4.64, 29.24], [-0.74, 3.78, 28.65], [1.97, 6.47, 28.71], [0.17, 7.2, 28.07], [2.94, 8.19, 28.05], [-0.2, 0.45, 39.42], [-2.97, 9.89, 39.42], [6.23, 9.13, 39.06], [3.47, 1.21, 39.06], [1.73, 2.1, 38.38], [4.5, 2.98, 38.38], [3.59, 0.44, 37.03], [-4.71, 9.9, 37.03], [-1.02, 9.13, 36.44], [1.74, 1.21, 36.44], [-0.04, 2.06, 35.76], [2.72, 3.02, 35.75], [1.83, 0.4, 34.49], [-0.92, 9.94, 34.49], [-2.74, 9.12, 33.83], [0.02, 1.22, 33.83], [3.75, 2.04, 33.16], [0.97, 3.04, 33.16], [0.09, 0.41, 31.89], [-2.66, 9.97, 31.91], [-4.49, 9.12, 31.26], [3.87, 1.24, 31.19], [2.01, 2.02, 30.66], [4.77, 3.04, 30.5], [3.86, 0.27, 29.26], [-4.32, 9.89, 29.36], [4.91, 9.06, 28.51], [2.09, 1.22, 28.72], [0.2, 1.95, 28.24], [2.94, 2.94, 28.21], [5.33, 0.45, 39.42], [2.56, 9.89, 39.42], [0.7, 9.13, 39.06], [9.0, 1.21, 39.06], [7.27, 2.1, 38.38], [-1.04, 2.98, 38.38], [9.12, 0.44, 37.03], [0.82, 9.9, 37.03], [4.51, 9.13, 36.44], [7.28, 1.21, 36.44], [5.49, 2.06, 35.76], [8.26, 3.02, 35.75], [7.37, 0.4, 34.49], [4.61, 9.94, 34.49], [2.79, 9.12, 33.83], [5.56, 1.22, 33.83], [9.29, 2.04, 33.16], [6.51, 3.04, 33.16], [5.65, 0.42, 31.88], [2.83, 9.98, 31.92], [1.03, 9.14, 31.21], [9.34, 1.24, 31.23], [7.54, 2.07, 30.55], [-0.8, 3.07, 30.65], [9.3, 0.29, 29.35], [1.05, 9.91, 29.23], [-0.75, 9.0, 28.57], [7.61, 1.19, 28.62], [5.85, 1.85, 28.02], [8.54, 3.03, 28.04]], "relaxed_positions_A": [[7.41, 0.26, 6.66], [8.14, 3.62, 6.94], [7.43, 1.81, 7.76], [5.14, 5.65, 8.2], [5.78, 2.41, 8.81], [7.09, 4.41, 8.82], [-0.29, 1.65, 8.68], [5.67, 8.95, 8.55], [8.92, 1.78, 9.45], [5.96, 7.12, 9.31], [8.62, 3.55, 10.45], [2.42, 0.29, 10.25], [-3.23, 6.52, 9.77], [11.05, 0.0, 10.43], [2.9, 7.03, 10.65], [8.65, 0.18, 10.65], [2.54, 3.62, 10.56], [4.83, 7.13, 11.22], [2.09, 1.85, 11.46], [5.47, 8.81, 12.16], [0.33, 5.54, 12.21], [0.23, 1.64, 12.24], [2.75, 5.27, 12.34], [5.33, 1.66, 12.47], [5.2, 5.48, 12.32], [0.22, 8.88, 12.49], [3.46, 1.86, 13.2], [0.7, 7.12, 13.4], [3.02, 3.61, 14.11], [7.96, 0.27, 14.13], [2.56, 6.91, 14.16], [5.54, 0.01, 14.26], [-2.56, 6.91, 14.36], [3.11, 0.27, 14.38], [8.05, 3.61, 14.4], [-0.7, 7.12, 15.11], [7.61, 1.86, 15.31], [-0.25, 8.88, 16.02], [5.88, 5.54, 16.04], [5.75, 1.64, 16.07], [-2.77, 5.27, 16.16], [-0.21, 1.64, 16.26], [-0.34, 5.54, 16.29], [5.79, 8.88, 16.31], [9.0, 1.86, 17.02], [6.23, 7.12, 17.22], [8.56, 3.61, 17.93], [2.43, 0.27, 17.95], [-2.98, 6.91, 17.97], [0.0, 0.01, 18.07], [2.98, 6.91, 18.17], [8.64, 0.27, 18.2], [2.51, 3.61, 18.21], [4.84, 7.12, 18.92], [2.07, 1.86, 19.13], [5.28, 8.88, 19.84], [0.34, 5.54, 19.86], [0.21, 1.64, 19.88], [2.77, 5.27, 19.98], [5.32, 1.64, 20.08], [5.19, 5.54, 20.11], [0.25, 8.88, 20.12], [3.46, 1.86, 20.83], [0.71, 7.13, 21.05], [3.01, 3.62, 21.75], [7.97, 0.27, 21.77], [2.59, 6.92, 21.77], [5.54, 0.03, 21.89], [-2.47, 6.86, 22.02], [3.11, 0.28, 22.04], [8.35, 3.6, 22.03], [-0.63, 7.13, 22.81], [7.64, 1.91, 22.89], [-0.2, 8.92, 23.68], [6.02, 5.3, 23.58], [5.71, 1.83, 23.52], [-2.68, 5.25, 23.86], [-0.43, 1.15, 24.3], [-0.26, 5.6, 24.06], [5.78, 8.69, 23.52], [8.77, 1.7, 24.76], [6.18, 7.03, 24.63], [8.5, 3.52, 25.67], [-3.02, 7.04, 25.51], [4.32, 9.5, 25.29], [2.95, 7.54, 25.57], [7.8, 0.17, 25.66], [4.86, 7.3, 26.33], [5.34, 10.34, 27.25], [4.72, 3.62, 26.68], [5.31, 5.7, 39.45], [8.08, 4.61, 39.45], [6.21, 3.84, 39.1], [-2.09, 6.46, 39.1], [-3.83, 7.34, 38.42], [-1.06, 8.23, 38.42], [-1.97, 5.68, 37.07], [6.33, 4.62, 37.07], [-1.05, 3.84, 36.48], [7.25, 6.46, 36.48], [5.47, 7.3, 35.79], [-2.83, 8.27, 35.79], [7.34, 5.65, 34.53], [-0.95, 4.65, 34.53], [8.3, 3.84, 33.86], [5.54, 6.47, 33.87], [-1.8, 7.29, 33.2], [6.48, 8.29, 33.2], [5.62, 5.69, 31.9], [8.35, 4.69, 31.95], [6.52, 3.85, 31.28], [-1.71, 6.45, 31.27], [-3.51, 7.34, 30.62], [-0.78, 8.28, 30.6], [-1.67, 5.56, 29.34], [6.69, 4.7, 29.36], [5.04, 3.85, 28.42], [7.7, 6.5, 28.69], [5.74, 7.14, 28.42], [-2.53, 8.16, 27.87], [-0.22, 5.7, 39.45], [2.54, 4.61, 39.45], [0.67, 3.84, 39.1], [3.44, 6.46, 39.1], [1.71, 7.34, 38.42], [4.47, 8.23, 38.42], [3.56, 5.68, 37.07], [0.8, 4.62, 37.07], [4.49, 3.84, 36.48], [1.72, 6.46, 36.48], [-0.07, 7.3, 35.79], [2.7, 8.27, 35.79], [1.81, 5.65, 34.53], [4.59, 4.65, 34.53], [2.77, 3.84, 33.86], [0.0, 6.47, 33.87], [3.73, 7.29, 33.2], [0.95, 8.29, 33.2], [0.09, 5.66, 31.93], [2.86, 4.67, 31.94], [1.04, 3.87, 31.27], [3.82, 6.5, 31.24], [2.01, 7.33, 30.61], [4.73, 8.37, 30.64], [3.77, 5.5, 29.37], [1.08, 4.62, 29.28], [-0.69, 3.79, 28.64], [2.0, 6.43, 28.72], [0.2, 7.21, 28.15], [2.95, 8.18, 28.07], [-0.22, 0.43, 39.45], [-2.99, 9.87, 39.45], [6.21, 9.11, 39.1], [3.44, 1.19, 39.1], [1.71, 2.08, 38.42], [4.47, 2.96, 38.42], [3.56, 0.42, 37.07], [-4.74, 9.88, 37.07], [-1.05, 9.11, 36.48], [1.72, 1.19, 36.48], [-0.07, 2.04, 35.79], [2.7, 3.0, 35.79], [1.81, 0.39, 34.53], [-0.95, 9.92, 34.53], [-2.77, 9.1, 33.86], [0.0, 1.2, 33.87], [3.73, 2.02, 33.2], [0.95, 3.02, 33.2], [0.07, 0.39, 31.93], [-2.68, 9.97, 31.95], [-4.49, 9.12, 31.29], [3.83, 1.23, 31.24], [2.0, 2.05, 30.68], [4.78, 3.0, 30.48], [3.87, 0.29, 29.29], [-4.31, 9.9, 29.36], [4.9, 9.08, 28.59], [2.12, 1.26, 28.76], [0.23, 1.95, 28.25], [2.96, 2.96, 28.14], [5.31, 0.43, 39.45], [2.54, 9.87, 39.45], [0.67, 9.11, 39.1], [8.98, 1.19, 39.1], [7.24, 2.08, 38.42], [-1.06, 2.96, 38.42], [9.1, 0.42, 37.07], [0.8, 9.88, 37.07], [4.49, 9.11, 36.48], [7.25, 1.19, 36.48], [5.47, 2.04, 35.79], [8.24, 3.0, 35.79], [7.34, 0.39, 34.53], [4.59, 9.92, 34.53], [2.77, 9.1, 33.86], [5.54, 1.2, 33.87], [9.27, 2.02, 33.2], [6.48, 3.02, 33.2], [5.62, 0.4, 31.91], [2.81, 9.97, 31.95], [1.02, 9.13, 31.26], [9.34, 1.22, 31.26], [7.54, 2.08, 30.59], [-0.8, 3.05, 30.64], [9.33, 0.31, 29.36], [1.04, 9.94, 29.29], [-0.74, 9.01, 28.61], [7.58, 1.19, 28.68], [5.84, 1.84, 27.96], [8.54, 3.01, 28.09]], "largest_force_eV_per_A": 0.046}, "notes_on_the_results": {"warnings": ["TiP₂S₆'s bare levels, and so the dipole, are those of its partly filled plane, and may be far from a real surface's. So may the line-up, where the crystals hardly bond.", "The joined cell has rearranged, moving an atom of S in TiP₂S₆ by 2.2 Å, and another search could end elsewhere.", "The crystals have begun to react or mix, and the values include that. These atoms have lost at least half of their shortest bonds to their own crystal, and are bonded to the other: 1 P of TiP₂S₆ (from S to Pd) and 2 S of TiP₂S₆ (from P to B).", "Alone, the slab of TiP₂S₆ has rearranged, moving an atom of Ti by 1.5 Å, much as in the joined cell. Its bare levels are that slab's, and the work is measured against it."]}, "run_times": ["structure search with the learned potential PET-MAD and D3 (210 atoms): 686 s on 16 vCPUs (AMD EPYC).", "r²SCAN+rVV10 potentials and edges of a bulk crystal in our DFT code (18 atoms): 48 s on 16 vCPUs (Intel Xeon).", "HSE06 band edges of a bulk crystal in our DFT code (18 atoms): 22 s on 16 vCPUs (AMD EPYC).", "r²SCAN+rVV10 relaxation of a slab in our DFT code, 3 runs (90 to 210 atoms): 113 to 734 s each on 16 vCPUs (Intel Xeon).", "r²SCAN+rVV10 single point of a slab in our DFT code (210 atoms): 407 s on 60 vCPUs (Intel Xeon).", "r²SCAN+rVV10 single point of a slab in our DFT code, 2 runs (90 to 120 atoms): 95 to 196 s each on 16 vCPUs (AMD EPYC)."]}